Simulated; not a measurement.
{"property": "how strain changes a point defect's energies", "host": "wurtzite AlN", "formula": "AlN", "defect": "Mg on a site of Al paired with a vacancy of Al", "symbol": "Mg_Al–v_Al", "method": "Plane-wave PAW DFT, in a supercell of 300 sites with one k-point at Γ, Gaussian smearing of 0.01 eV and no symmetry, at 0 K and without vibrations, dispersion or spin–orbit coupling. Each charge starts from its own lowest site, structure and spin, which a search of many sites, rebonded shapes and random moves had found in r²SCAN and HSE06, without strain and with an older build. HSE06 relaxed the atoms to 0.005 eV/Å without strain, and to 0.01 at each strain of the series. DD-r²SCAN and r²SCAN each moved the atoms again, without strain. Each method has its own lattice and elastic constants, and its cutoff's middle is 510 eV in HSE06, 570 eV in DD-r²SCAN and 570 eV in r²SCAN. DD-r²SCAN is a dielectric-dependent global hybrid on r²SCAN, whose 23.6% of exact exchange is the inverse of r²SCAN's optical permittivity. G₀W₀ gives only the slope of the host's gap, on r²SCAN's orbitals and lattice and among 6×6×2 k-points, and warned that its gap or screening isn't converged. Each relaxed cell was searched for lower electronic states, with an open shell's net spin held. A strained one starts from the unstrained structure and magnetic order, so another form may come lower under strain. Dipoles come from the stress less the perfect supercell's, averaged over the defect's own symmetry. Charged formation energies have Kumagai and Oba's correction, with r²SCAN's static permittivity and its slope in the strain. Their dipoles take the band edge's own slope, in place of the program's estimated offset.", "known_error": "Against measurements, and as a share of their mean size, HSE06 missed the volumes of 12 dopants in Si, Ge, GaAs and diamond by 20% on average, the pressure shifts of 16 levels in Si, Ge, GaAs and InP by 19%, and the traceless dipoles of 6 defects in Si and diamond by 26%, with every clear sign right. Most of those levels' shifts are largely the band's own. No other host was checked, and so no oxide or nitride.", "definitions": "Strain and stress are positive in tension. The conventional cell's a lies along x and its b in the plane of x and y, and tensors are listed as xx, yy, zz, yz, xz and xy. The elastic dipole is minus the formation energy's slope in the strain, with the atoms' chemical potentials fixed. The relaxation volume is that energy's slope in the pressure, where 1 Å³ is 6.24 meV/GPa. It's the crystal's change of volume at a fixed number of sites. An atom's listed neighbours are only its nearest, and may leave out bonds that are over about a tenth longer. So these volumes and the series leave out the new site that a vacancy's atom may take elsewhere, which its formation volume and enthalpy would include. A charged defect's values depend on where its electrons go, and have the Fermi level tied to the valence band's top unless they name the conduction band. Where a strain splits either edge, dipoles and slopes take its mean, while the series takes the highest valence state and the lowest conduction one. Under biaxial strain the crystal is a film on the named plane with a free face, and under uniaxial stress a bar along the named direction with free sides, both by linear elasticity. Slopes are for the printed orientation under each equivalent plane or direction. The series takes at each sign the one that lowers the energy most, as if the defect could turn. Each charge is oriented and turned by itself, so the difference of two charges' printed slopes needn't be a level's. The values hold only for the printed form and its copies under the host's symmetry. Any form on an unlike site or along an unlike bond (basal instead of along c, or the reverse) wasn't strained, though it can lie close in energy and have slopes of the other sign.", "notes": ["At the charge 0: Another spin lay close in the search, so the spin is uncertain.", "At the charge -1: Another spin lay close in the search, so the spin is uncertain.", "At the charge -2: In the search this pair lay above its separated parts at every Fermi level, so it isn't bound, and would last only while they can't move.", "By the search it can also take the charge -4, -3 and +2, at which it wasn't strained."], "host_crystal": {"space_group": "P6_3mc", "a_b_c_Å": {"HSE06": [3.105, 3.105, 4.968], "DD-r²SCAN": [3.094, 3.094, 4.951], "r²SCAN": [3.107, 3.107, 4.979]}, "volume_per_atom_Å3": {"HSE06": 10.37, "DD-r²SCAN": 10.26, "r²SCAN": 10.41}, "bulk_modulus_GPa": {"HSE06": 212, "DD-r²SCAN": 220, "r²SCAN": 210}, "elastic_constants_in_HSE06_GPa": {"C11": 406, "C12": 140, "C13": 110, "C33": 381, "C44": 123, "C66": 133}, "band_gap_eV": {"HSE06": 5.62, "DD-r²SCAN": 6.79, "r²SCAN": 4.91}, "gap_under_pressure_meV_per_GPa": {"HSE06": 43.7, "DD-r²SCAN": 43.8, "r²SCAN": 42.1, "G₀W₀": 47.5}, "dipole_to_add_per_unit_charge_for_the_conduction_band_in_HSE06_eV": [12.2, 12.2, 4.4, 0.0, 0.0, 0.0]}, "states": [{"charge": 0, "net_spin_μB": 2, "structure_in_HSE06": {"point_group_within_0.04_Å": "m", "in_words": "One Mg has 4 N at 2.01 to 2.06 Å, and lies on a site of Al, which in the perfect crystal has 4 neighbours at a mean 1.89 Å. A site of Al, which in the perfect crystal has 4 neighbours at a mean 1.89 Å, is empty, with 4 N at 2.06 to 2.17 Å from its middle. The largest moments, in μB, are 0.74 on N, 0.73 on N, 0.73 on N and -0.69 on N.", "nearest_atoms_Å": ["Mg 0.80 0.46 1.22", "N 2.44 -0.54 0.64", "N 0.75 2.38 0.64", "N -0.92 -0.53 0.84", "N 0.75 0.43 3.28", "N -0.80 -2.50 -1.88", "N -2.56 0.56 -1.88", "N 0.99 0.57 -1.87"]}, "Bader_charges_and_volumes_in_HSE06": "Mg +1.69 e and 4.9 Å³; the perfect host's Al +2.48 e and 3.7 Å³; the perfect host's N -2.48 e and 17.0 Å³", "elastic_dipole_eV": {"HSE06": [15.7, 15.8, 12.1, -0.5, -0.8, -0.1], "DD-r²SCAN": [15.8, 15.9, 12.2, -0.5, -0.8, -0.1], "r²SCAN": [15.0, 15.0, 10.8, -0.5, -0.9, -0.1]}, "relaxation_volume_Å3": {"HSE06": 10.9, "DD-r²SCAN": 10.5, "r²SCAN": 10.3}, "slopes_of_the_formation_energy": {"meV_per_%_of_biaxial_strain": {"(0 0 1)": {"HSE06": -245, "DD-r²SCAN": -249, "r²SCAN": -241}}, "meV_per_%_of_strain_under_uniaxial_stress": {"[1 0 0], [1 1 0]": {"HSE06": -87, "DD-r²SCAN": -88, "r²SCAN": -85}, "[0 1 0]": {"HSE06": -88, "DD-r²SCAN": -90, "r²SCAN": -87}}}}, {"charge": -1, "net_spin_μB": 3, "structure_in_HSE06": {"point_group_within_0.04_Å": "m", "in_words": "One Mg has 4 N at 2.00 to 2.03 Å, and lies on a site of Al, which in the perfect crystal has 4 neighbours at a mean 1.89 Å. A site of Al, which in the perfect crystal has 4 neighbours at a mean 1.89 Å, is empty, with 4 N at 2.02 to 2.13 Å from its middle. The largest moments, in μB, are 0.71 on N, 0.66 on N, 0.66 on N and 0.31 on N.", "nearest_atoms_Å": ["Mg -0.76 -0.44 -1.25", "N 0.89 0.51 -1.88", "N -0.97 -0.56 0.75", "N 0.76 0.44 3.27", "N -0.79 -2.38 -1.86", "N -2.45 0.51 -1.86", "N 2.51 -0.57 0.59", "N 0.76 2.46 0.59"]}, "Bader_charges_and_volumes_in_HSE06": "Mg +1.69 e and 4.9 Å³", "elastic_dipole_eV": {"HSE06": [16.3, 16.6, 4.6, -0.7, -1.1, -0.2], "DD-r²SCAN": [17.0, 17.3, 5.3, -0.7, -1.2, -0.3], "r²SCAN": [15.6, 15.8, 3.7, -0.6, -1.1, -0.2]}, "relaxation_volume_Å3": {"HSE06": 9.1, "DD-r²SCAN": 9.2, "r²SCAN": 8.6}, "relaxation_volume_with_the_Fermi_level_at_the_conduction_band_Å3": {"HSE06": 2.1, "DD-r²SCAN": 2.2, "r²SCAN": 1.8}, "slopes_of_the_formation_energy": {"meV_per_%_of_biaxial_strain": {"(0 0 1)": {"HSE06": -303, "DD-r²SCAN": -313, "r²SCAN": -294}}, "meV_per_%_of_strain_under_uniaxial_stress": {"[1 0 0], [1 1 0]": {"HSE06": -106, "DD-r²SCAN": -109, "r²SCAN": -103}, "[0 1 0]": {"HSE06": -111, "DD-r²SCAN": -116, "r²SCAN": -108}}}}, {"charge": -2, "net_spin_μB": 2, "structure_in_HSE06": {"point_group_within_0.04_Å": "m", "in_words": "One Mg has 4 N at 1.99 to 2.07 Å, and lies on a site of Al, which in the perfect crystal has 4 neighbours at a mean 1.89 Å. A site of Al, which in the perfect crystal has 4 neighbours at a mean 1.89 Å, is empty, with 4 N at 2.05 to 2.17 Å from its middle. The largest moments, in μB, are 0.71 on N and 0.71 on N.", "nearest_atoms_Å": ["Mg 0.79 0.46 1.22", "N -0.91 -0.52 0.89", "N 2.44 -0.54 0.65", "N 0.76 2.38 0.65", "N -0.78 -2.42 -1.82", "N -2.48 0.54 -1.82", "N 0.76 0.44 3.28", "N 1.00 0.57 -1.87"]}, "Bader_charges_and_volumes_in_HSE06": "Mg +1.69 e and 4.9 Å³", "elastic_dipole_eV": {"HSE06": [21.6, 23.3, -2.9, -0.6, -1.1, -1.5], "DD-r²SCAN": [22.1, 23.9, -3.0, -0.7, -1.1, -1.6], "r²SCAN": [20.6, 22.5, -4.1, -0.6, -1.0, -1.7]}, "relaxation_volume_Å3": {"HSE06": 9.8, "DD-r²SCAN": 9.6, "r²SCAN": 9.1}, "relaxation_volume_with_the_Fermi_level_at_the_conduction_band_Å3": {"HSE06": -4.2, "DD-r²SCAN": -4.4, "r²SCAN": -4.4}, "slopes_of_the_formation_energy": {"meV_per_%_of_biaxial_strain": {"(0 0 1)": {"HSE06": -466, "DD-r²SCAN": -477, "r²SCAN": -454}}, "meV_per_%_of_strain_under_uniaxial_stress": {"[1 0 0], [1 1 0]": {"HSE06": -154, "DD-r²SCAN": -158, "r²SCAN": -150}, "[0 1 0]": {"HSE06": -188, "DD-r²SCAN": -193, "r²SCAN": -187}}}}], "levels": [{"transition": "(0/-1)", "notes": ["These charges' lowest forms are different centres, on unlike sites, along unlike axes or with their parts exchanged. So this level and its shifts hold only if the defect can move from one to the other."], "above_the_valence_band_eV": {"HSE06": 1.49, "DD-r²SCAN": 2.1, "r²SCAN": 0.85}, "growth_of_its_distance_from_the_valence_band_meV_per_GPa": {"HSE06": -11, "DD-r²SCAN": -8, "r²SCAN": -11}, "growth_of_its_distance_from_the_conduction_band_meV_per_GPa": {"HSE06": 55, "DD-r²SCAN": 52, "r²SCAN": 53}}, {"transition": "(-1/-2)", "notes": ["These charges' lowest forms are different centres, on unlike sites, along unlike axes or with their parts exchanged. So this level and its shifts hold only if the defect can move from one to the other."], "above_the_valence_band_eV": {"HSE06": 2.31, "DD-r²SCAN": 2.86, "r²SCAN": 1.83}, "growth_of_its_distance_from_the_valence_band_meV_per_GPa": {"HSE06": 4, "DD-r²SCAN": 2, "r²SCAN": 4}, "growth_of_its_distance_from_the_conduction_band_meV_per_GPa": {"HSE06": 39, "DD-r²SCAN": 42, "r²SCAN": 38}}], "agreement_of_the_methods": "Each of the defect's volumes and slopes has 3 methods. Of the 18 that aren't close to zero, they agree on every sign, and their range is a median 5% of the largest size. They agree on the order of the charges' volumes.", "series_in_HSE06": {"hydrostatic_pressure": {"volume_change_%": [-1.5, 0.0, 1.5], "pressure_GPa": [3.27, 0.0, -3.08], "band_gap_eV": [5.761, 5.623, 5.485], "charge_0": {"change_in_formation_energy_meV": [209, 0, -221], "mean_distance_from_Mg_to_its_4_nearest_N_Å": [2.01, 2.022, 2.034], "mean_distance_from_an_empty_site_of_Al_to_its_neighbours_Å": [2.099, 2.13, 2.161]}, "charge_-1": {"change_in_formation_energy_meV": [171, 0, -187], "mean_distance_from_Mg_to_its_4_nearest_N_Å": [2.009, 2.02, 2.032], "mean_distance_from_an_empty_site_of_Al_to_its_neighbours_Å": [2.049, 2.084, 2.119]}, "charge_-2": {"change_in_formation_energy_meV": [184, 0, -200], "mean_distance_from_Mg_to_its_4_nearest_N_Å": [2.007, 2.019, 2.031], "mean_distance_from_an_empty_site_of_Al_to_its_neighbours_Å": [2.061, 2.093, 2.124]}, "(0/-1)_between_different_centres_above_the_valence_band_eV": [1.454, 1.493, 1.526], "(-1/-2)_between_different_centres_above_the_valence_band_eV": [2.32, 2.306, 2.294]}, "biaxial_strain_on_(0 0 1)": {"strain_%": [-2.0, -1.0, 0.0, 1.0, 2.0], "stress_GPa": [-10.51, -5.05, 0.0, 4.65, 8.92], "volume_change_per_unit_strain": 1.42, "band_gap_eV": [6.014, 5.84, 5.623, 5.405, 5.189], "rise_of_the_valence_top_beyond_its_mean_slope_meV": [28, -2, 0, -4, -15], "charge_0": {"change_in_formation_energy_meV": [426, 230, 0, -259, -541], "mean_distance_from_Mg_to_its_4_nearest_N_Å": [1.993, 2.007, 2.022, 2.037, 2.054], "mean_distance_from_an_empty_site_of_Al_to_its_neighbours_Å": [2.078, 2.104, 2.13, 2.156, 2.181]}, "charge_-1": {"change_in_formation_energy_meV": [500, 287, 0, -315, -654], "mean_distance_from_Mg_to_its_4_nearest_N_Å": [1.996, 2.008, 2.02, 2.034, 2.048], "mean_distance_from_an_empty_site_of_Al_to_its_neighbours_Å": [2.015, 2.05, 2.084, 2.118, 2.153]}, "charge_-2": {"change_in_formation_energy_meV": [806, 454, 0, -473, -960], "mean_distance_from_Mg_to_its_4_nearest_N_Å": [1.989, 2.004, 2.019, 2.034, 2.05], "mean_distance_from_an_empty_site_of_Al_to_its_neighbours_Å": [2.039, 2.066, 2.093, 2.12, 2.148]}, "(0/-1)_between_different_centres_above_the_valence_band_eV": [1.567, 1.55, 1.493, 1.436, 1.38], "(-1/-2)_between_different_centres_above_the_valence_band_eV": [2.612, 2.473, 2.306, 2.148, 2.0]}, "uniaxial_stress_along_[1 0 0]_unless_another_is_named": {"strain_%": [-1.0, 0.0, 1.0], "stress_GPa": [-3.53, 0.0, 3.35], "volume_change_per_unit_strain": 0.51, "band_gap_eV": [5.698, 5.623, 5.544], "charge_0": {"direction": ["[1 0 0]", null, "[0 1 0]"], "change_in_formation_energy_meV": [79, 0, -95], "mean_distance_from_Mg_to_its_4_nearest_N_Å": [2.017, 2.022, 2.028], "mean_distance_from_an_empty_site_of_Al_to_its_neighbours_Å": [2.121, 2.13, 2.14]}, "charge_-1": {"direction": ["[1 0 0]", null, "[0 1 0]"], "change_in_formation_energy_meV": [98, 0, -118], "mean_distance_from_Mg_to_its_4_nearest_N_Å": [2.016, 2.02, 2.026], "mean_distance_from_an_empty_site_of_Al_to_its_neighbours_Å": [2.072, 2.084, 2.097]}, "charge_-2": {"direction": ["[1 0 0]", null, "[0 1 0]"], "change_in_formation_energy_meV": [145, 0, -192], "mean_distance_from_Mg_to_its_4_nearest_N_Å": [2.014, 2.019, 2.025], "mean_distance_from_an_empty_site_of_Al_to_its_neighbours_Å": [2.083, 2.093, 2.101]}, "(0/-1)_between_different_centres_above_the_valence_band_eV": [1.512, 1.493, 1.47], "(-1/-2)_between_different_centres_above_the_valence_band_eV": [2.354, 2.306, 2.232]}}, "run_times": ["HSE06 relaxation and search for lower states of the perfect supercell, in the DFT code (300 atoms): 30 s on one H100.", "HSE06 relaxation and search for lower states, in the DFT code, 3 runs (299 atoms): 35 to 72 s each on one H100.", "HSE06 relaxations and searches for lower states under strain of the perfect supercell, in the DFT code, 4 runs (300 atoms): 50 to 97 s each on one H200.", "HSE06 relaxations and searches for lower states under strain, in the DFT code, 3 runs (299 atoms): 204 to 253 s each on one H100.", "DD-r²SCAN relaxation and search for lower states of the perfect supercell, in the DFT code (300 atoms): 43 s on one H200.", "DD-r²SCAN relaxation and search for lower states, in the DFT code, 3 runs (299 atoms): 49 to 70 s each on one H100.", "r²SCAN relaxation and search for lower states of the perfect supercell, in the DFT code (300 atoms): 66 s on 16 vCPUs (AMD EPYC).", "r²SCAN relaxation and search for lower states, in the DFT code, 3 runs (299 atoms): 192 to 628 s each on 16 vCPUs (AMD EPYC, Intel Xeon)."]}